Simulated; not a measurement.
{"formula": "NaBa3AuO6", "space_group": "R-3c", "property": "Bader charges", "method": {"name": "r²SCAN, with Bader's analysis of the density", "program": "our DFT code", "known_error": "In our tests on over 100 crystals, our DFT code's and VASP's mean charges of an element differed by 0.01 e in the median, and by about 0.3 e at most, in perchlorates, where our DFT code's match a calculation with all the electrons."}, "notes": ["A Bader charge is not an oxidation state: in a salt it's usually smaller, and in an alloy it also counts how the atoms share the space.", "Our own script averages the atoms' charges, and gives any maximum of the density on a bond between two like atoms of a non-metal or metalloid to those atoms.", "The values leave out spin–orbit coupling.", "The remaining notes are on the crystal's structure and ground state.", "In our tests on compounds of Rh, Ir, Pd, Pt or Au with oxygen or a halogen, the gap in r²SCAN was typically 30 to 50% narrower than HSE06's, which may itself be too wide."], "values": {"mean_charges_e": {"Na": 0.86, "Ba": 1.56, "Au": 1.55, "O": -1.18}, "mean_basin_volumes_Å3": {"Na": 8.4, "Ba": 23.5, "Au": 12.0, "O": 14.6}}, "structure": {"cell": {"a": 10.167, "c": 11.956}, "sites": [["Na", "6a", 0, 0, 0.25], ["Ba", "18e", 0.3559, 0, 0.25], ["Au", "6b", 0, 0, 0], ["O", "36f", 0.0164, 0.169, 0.3988]], "relaxed_in": "r²SCAN", "starting_structure": "a guess, made by putting other elements into another crystal's structure, and relaxing or resizing it with learned potentials"}, "ground_state": {"method": "r²SCAN", "program": "our DFT code", "energy_above_hull_meV_per_atom": 0, "magnetic_order": "none"}, "run_times": {"this_property": ["Our DFT code, r²SCAN single point with Bader charges (22 atoms, 112 k-points): 28 s on 4 vCPUs (Intel Xeon)."]}}